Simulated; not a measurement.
{"property": "segregation of a dopant, solute or vacancy to a planar fault", "host": "SiC", "host_structure": "zinc-blende", "fault": "antiphase boundary on (1 1 0)", "guest": "As on a site of C, at a charge of +1", "series": ["Guests on sites of C at the antiphase boundary on (1 1 0) in zinc-blende SiC"], "definition": "A segregation energy is that of the cell with the guest at a site, less that with it at the reference, 8.5 Å from the fault's middle. A negative one means that the fault binds the guest. The two elements change places across the boundary, so that as built like atoms bond, as many of each. As the clean fault relaxed, its two sides moved 0.4 Å sideways from the ideal structure's. The cell has a uniform background of opposite charge, and no free carriers. The record is for this charge alone, which needn't be the stable one.", "method": "r²SCAN in our DFT code, with plane waves and PAW, in a fixed periodic cell of 352 sites, in which the faults lie 17 Å apart and the guest 10.7 Å from its images. The learned potential PET-MAD, which knows no charge, relaxed 24 starts, with the guest or its neighbours pushed off each site. r²SCAN relaxed every atom, from each ideal site, shaken and without symmetry. The plane waves faded out smoothly about a cutoff of 390 eV, with Gaussian smearing of 0.01 eV, and energies are taken to zero width. The k-mesh was 2×2×1, shifted off Γ. Our DFT code's search for lower electronic states ran on each final structure, and included magnetic ones. HSE06 and PBEsol repeated the main sites as single points on r²SCAN's structures, at 390 and 390 eV. The structures were scaled by 1.000 for PBEsol, which brings the pure host to that functional's own volume. As one of a random few per cent, r²SCAN's single points were repeated in VASP 6.6.1, at 520 eV and from our DFT code's moments. There is no spin–orbit coupling, and no vibration or temperature. Neighbours are listed out to 2.30 Å, or to 1.22 times the nearest one's distance if that is more.", "known_errors": "No segregation energy has been checked against a measurement. Wider or longer cells moved ten guests' energies by 0.003 eV (3%) on average, and at most by 0.019. A search with about three times the starts, and harder shakes, changed one of 32 cases drawn at random by over 0.01 eV: an interstitial H, by 0.08. None of those guests had a lone pair.", "doubts": ["Some of these results are doubtful; see the notes after them."], "segregation_energy_on_the_site_nearest_the_fault's_middle_eV": {"r2SCAN": -1.49, "HSE06": -1.458, "PBEsol": -1.328, "r2SCAN in VASP": -1.503}, "agreement": "The methods agree on the sign. They span 0.175, or 12% of their mean size.", "sites": [{"height_ang": -0.74, "segregation_energy_eV": {"r2SCAN": -1.49, "HSE06": -1.458, "PBEsol": -1.328, "r2SCAN in VASP": -1.503}, "r2SCAN": {"without_the_guest": {"neighbours_ang": "1 C at 1.638, 2 Si at 1.894, 1 Si at 1.925"}, "neighbours_ang": "1 C at 1.898, 2 Si at 2.219, 1 Si at 2.273", "move_off_the_site_ang": 0.07, "gap_on_a_mesh_that_misses_the_band_edges_eV": 0.9}}, {"height_ang": -2.4, "segregation_energy_eV": {"r2SCAN": 0.127, "HSE06": 0.134, "PBEsol": 0.11, "r2SCAN in VASP": 0.129}, "r2SCAN": {"without_the_guest": {"neighbours_ang": "2 Si at 1.868, 2 Si at 1.884"}, "neighbours_ang": "1 Si at 2.183, 3 Si at 2.191", "move_off_the_site_ang": 0.03, "gap_on_a_mesh_that_misses_the_band_edges_eV": 0.96}}, {"height_ang": -3.88, "segregation_energy_eV": {"r2SCAN": -0.256}, "r2SCAN": {"without_the_guest": {"neighbours_ang": "2 Si at 1.886, 2 Si at 1.899"}, "neighbours_ang": "2 Si at 2.193, 2 Si at 2.212", "move_off_the_site_ang": 0.02, "gap_on_a_mesh_that_misses_the_band_edges_eV": 0.9}}, {"height_ang": -5.44, "segregation_energy_eV": {"r2SCAN": 0.039}, "r2SCAN": {"without_the_guest": {"neighbours_ang": "2 Si at 1.881, 2 Si at 1.886"}, "neighbours_ang": "4 Si at 2.190", "move_off_the_site_ang": 0.0, "gap_on_a_mesh_that_misses_the_band_edges_eV": 0.93}}, {"height_ang": -6.97, "segregation_energy_eV": {"r2SCAN": -0.118}, "r2SCAN": {"without_the_guest": {"neighbours_ang": "4 Si at 1.889"}, "neighbours_ang": "2 Si at 2.192, 2 Si at 2.201", "move_off_the_site_ang": 0.0, "gap_on_a_mesh_that_misses_the_band_edges_eV": 0.97}}, {"height_ang": 8.52, "role": "the reference", "stands_at_eV": 0.0, "r2SCAN": {"without_the_guest": {"neighbours_ang": "4 Si at 1.885"}, "neighbours_ang": "4 Si at 2.192", "move_off_the_site_ang": 0.0, "gap_on_a_mesh_that_misses_the_band_edges_eV": 1.01}}], "clean_fault_r2SCAN": {"energy_mJ_per_m2": 2265, "expansion_along_the_normal_ang": 0.091, "volume_for_each_site_ang3": 10.39}, "perfect_crystal_r2SCAN": {"space_group": "F-43m (216)", "unstrained_cell_to_which_the_indices_refer": {"a_ang": 4.356, "b_ang": 4.356, "c_ang": 4.356, "alpha": 90.0, "beta": 90.0, "gamma": 90.0}, "bulk_modulus_at_fixed_shape_and_sites_GPa": 227, "unstrained_gap_eV": 1.72}, "structures_r2SCAN": {"about": "The atoms are those nearest the guest, in Å from it, with z along the fault's normal.", "cell_ang": [[6.161, -8.713, 0.0], [6.161, 8.713, 0.0], [0.0, 0.0, 34.066]], "at_a_height_of_-0.74_ang": ["As 0.000 0.000 0.000", "C 0.000 0.835 1.704", "Si 1.823 -1.249 -0.210", "Si -1.823 -1.249 -0.210", "Si 0.000 1.275 -1.881", "Si 1.570 1.845 1.612", "Si -1.570 1.845 1.612", "Si 0.000 -0.390 3.122", "C 3.151 0.048 -0.077", "C -3.150 0.048 -0.077", "C 1.566 -2.187 -1.769", "C -1.566 -2.187 -1.769", "C -1.566 2.248 -1.765", "C 1.567 2.248 -1.765", "C 0.000 0.031 -3.264", "Si -1.575 -2.593 1.593", "Si 1.576 -2.593 1.593", "C 3.083 0.712 1.423", "C -3.082 0.712 1.423"], "at_the_reference": ["As 0.000 0.000 0.000", "Si -1.785 1.271 0.000", "Si 1.785 1.270 0.000", "Si 0.000 -1.257 -1.797", "Si 0.000 -1.257 1.797", "C 3.140 0.003 0.000", "C -3.140 0.003 0.000", "C -1.571 -2.219 -1.587", "C -1.571 -2.219 1.587", "C 1.571 -2.219 -1.587", "C 1.571 -2.219 1.587", "C 0.000 0.002 -3.151", "C 0.000 0.002 3.151", "C -1.572 2.227 -1.582", "C -1.572 2.227 1.582", "C 1.572 2.227 -1.582", "C 1.572 2.227 1.582"]}, "notes_on_the_results": {"doubts": ["The two farthest sites differ by 0.118 eV, or 8% of the largest energy near the fault, so the reference is that uncertain."]}, "run_times": ["r²SCAN relaxation of the perfect crystal, in our DFT code (2 atoms): 8 s on 8 vCPUs (AMD EPYC).", "a search of a boundary's structures on the learned potential PET-MAD (44 atoms): 53 s on 16 vCPUs (Intel Xeon).", "r²SCAN relaxation of a fault, with single points of it and of the perfect crystal, in our DFT code (44 atoms): 201 s on 16 vCPUs (AMD EPYC).", "a search of a guest's sites and forms on the learned potential PET-MAD (352 atoms): 221 s on 16 vCPUs (Intel Xeon).", "r²SCAN runs of the wide cell without a guest, in our DFT code, 2 runs (352 atoms): 31 to 88 s each on 16 vCPUs (AMD EPYC, AMD EPYC 9755).", "r²SCAN relaxation and single point of a guest at one site, in our DFT code, 6 runs (352 atoms): 433 to 965 s each on 16 vCPUs (AMD EPYC, Intel Xeon).", "HSE06 single points on r²SCAN's structures, in our DFT code (352 atoms): 1,139 s on 32 vCPUs (AMD EPYC).", "PBEsol search for the perfect crystal's volume, in our DFT code (2 atoms): 3 s on 8 vCPUs (AMD EPYC).", "PBEsol single points on r²SCAN's structures, in our DFT code, 3 runs (352 atoms): 202 to 360 s each on 16 vCPUs (AMD EPYC, Intel Xeon, Intel Xeon 6975P-C)."]}